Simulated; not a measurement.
{"formula": "LaRhPd4", "space_group": "Cmmm", "property": "orbital make-up of the electronic states", "method": {"name": "r²SCAN, with Löwdin's projections of the states", "program": "our DFT code", "known_error": "In our tests on 61 crystals, our DFT code and VASP agreed within 0.05 eV on a centre and 1 point on a share nine times in ten, but another choice of orbitals often changes a share by 10 to 60% of itself, and typically moves a centre by 0.1 eV, or by 0.3 for an early metal's d and 0.7 for a metal's p."}, "notes": ["Our DFT code projects the states on free atoms' orbitals, made orthogonal by Löwdin's method, and our own script averages over energy, so counts and shares are approximate.", "A shell's centre is the mean energy of the middle 80% of its filled states, over all its element's atoms, and its marks are the means around their 10% and 90% points. Its count includes its share of the bonds, so a formally empty shell has one too.", "Energies are from the Fermi level, and states are counted down to −12 eV, or −17 for La 5d. A shell may have gaps between its marks, so its centre is a mean and needn't be a level. Weight in a distant band can pull a mark far out, and the centre too.", "Densities of states are of both spins, and are converged to about 5%, except beside narrow peaks and in dips. Those at the Fermi level are averaged over about 0.1 eV, so beside a steep edge they take in its tail.", "The rest of the states lies in shells that aren't named, such as most elements' outer s, or in no orbital, as between the atoms. Most metals' empty p shells aren't projected on, so their neighbours' counts and shares take in part of that weight.", "The d shell of La is wide enough to take in part of the neighbours' states, so its weight in the filled states and at the Fermi level can be too high.", "The f shell of La is empty in the free atom, so its count is mixed in from other states, and its weight in the filled states and at the Fermi level depends much on the projection."], "structure": {"cell": {"a": 5.385, "b": 9.176, "c": 4.413}, "sites": [["La", "2a", 0, 0, 0], ["Rh", "2c", 0.5, 0, 0.5], ["Pd", "4f", 0.25, 0.25, 0.5], ["Pd", "4i", 0, 0.3386, 0]], "relaxed_in": "r²SCAN", "starting_structure": "a guess, made by putting other elements into another crystal's structure, and relaxing or resizing it with learned potentials"}, "values": {"filled_shells": {"La 5d": {"electrons_per_atom": 1.9, "centre_eV": -2.64, "lower_mark_eV": -4.6, "upper_mark_eV": -0.7}, "La 4f": {"electrons_per_atom": 0.2, "centre_eV": -2.02, "lower_mark_eV": -4.1, "upper_mark_eV": -0.5}, "Rh 4d": {"electrons_per_atom": 8.3, "centre_eV": -2.02, "lower_mark_eV": -4.4, "upper_mark_eV": -0.5}, "Pd 4d": {"electrons_per_atom": 9.2, "centre_eV": -2.84, "lower_mark_eV": -4.6, "upper_mark_eV": -1.0}}, "states_at_the_fermi_level_per_eV_per_atom": 0.79, "mean_states_per_eV_per_atom_in_ranges_from_the_fermi_level": {"−1.5 to 0 eV": 1.34, "−0.3 to 0 eV": 0.87, "0 to 0.3 eV": 0.69, "0 to 1.5 eV": 0.46}, "shares_at_the_fermi_level_percent": {"Pd 4d": 54, "Rh 4d": 28, "La 5d": 5, "La 4f": 1, "the rest": 12}, "states_at_the_fermi_level_per_eV_per_atom_of_its_element": {"La 5d": 0.24, "La 4f": 0.043, "Rh 4d": 1.31, "Pd 4d": 0.64}}, "ground_state": {"method": "r²SCAN", "program": "our DFT code", "energy_above_hull_meV_per_atom": 51, "magnetic_order": "none"}, "notes_on_the_results": {"notes": ["Within 1.5 eV of the Fermi level the density of states, per eV and atom and averaged over about 0.1 eV, is highest (2.26) at the lower end of that range. Within 1.5 eV of the Fermi level it is lowest (0.29) at +1.35 eV."]}, "run_times": {"this_property": ["Our DFT code, r²SCAN single point with density of states (6 atoms, 8×8×8 k-mesh, 2,940-point k-mesh for the density of states): 24 s on 16 vCPUs (AMD EPYC)."]}}